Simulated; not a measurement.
{"formula": "Cs2Ga6Ge3S14", "space_group": "P-3m1", "property": "Bader charges", "method": {"name": "r²SCAN+rVV10, with Bader's analysis of the density", "program": "our DFT code", "known_error": "In our tests on over 100 crystals, our DFT code's and VASP's mean charges of an element differed by 0.01 e in the median, and by about 0.3 e at most, in perchlorates, where our DFT code's match a calculation with all the electrons."}, "notes": ["Sites are numbered by element in the order of the structure's list, and are given only where an element's atoms differ by 0.05 e or more.", "A Bader charge is not an oxidation state: in a salt it's usually smaller, and in an alloy it also counts how the atoms share the space.", "Our own script averages the atoms' charges, and gives any maximum of the density on a bond between two like atoms of a non-metal or metalloid to those atoms.", "The remaining notes are on the crystal's structure and ground state.", "The gap in r²SCAN+rVV10 is typically 20 to 30% too narrow, by our tests."], "values": {"mean_charges_e": {"Cs": 0.84, "Ga": 1.29, "Ge": 1.01, "S": -0.89}, "charges_of_unlike_sites_e": {"Ge1": 0.9, "Ge2": 1.06}, "mean_basin_volumes_Å3": {"Cs": 37.0, "Ga": 12.3, "Ge": 15.1, "S": 29.9}}, "structure": {"cell": {"a": 7.322, "c": 13.188}, "sites": [["Cs", "2d", "1/3", "2/3", 0.3791], ["Ga", "6i", 0.1619, 0.8381, 0.8047], ["Ge", "1a", 0, 0, 0], ["Ge", "2c", 0, 0, 0.4089], ["S", "2d", "1/3", "2/3", 0.8678], ["S", "6i", 0.1698, 0.8302, 0.1296], ["S", "6i", 0.1696, 0.8304, 0.6323]], "relaxed_in": "r²SCAN+rVV10", "starting_structure": "a guess, made by putting other elements into another crystal's structure, and relaxing or resizing it with learned potentials"}, "ground_state": {"method": "r²SCAN+rVV10", "program": "our DFT code", "energy_above_hull_meV_per_atom": 0, "magnetic_order": "none"}, "run_times": {"this_property": ["Our DFT code, r²SCAN+rVV10 single point with Bader charges (25 atoms, 75 k-points): 28 s on 16 vCPUs (Intel Xeon)."]}}